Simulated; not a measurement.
{"formula": "Rb3Rh2O4", "space_group": "Cmcm", "property": "magnetic ground state among collinear orders", "method": {"name": "r²SCAN", "program": "dft", "known_error": "On insulators without a U in our tests, it told rightly whether a magnet has a net moment or is an antiferromagnet in 124 of 135, missed measured ordered moments by 0.4 μB on average, and gave an order to 9 of 22 that really have none. Its competing phases and elements may have used any of our builds. Put on one zero, their energies agreed within 0.13 meV per atom in nine of ten, but about one magnetic run in fifty ended in another state."}, "notes": ["The moments are spins alone, and a site's is that within a sphere whose radius is about 0.4 of its atom's shortest bond. That holds only a third to three quarters of a 4d or 5d ion's spin.", "A label such as Rh1 counts that element's sites, in the structure's order."], "caution": "Some of these results are doubtful; see the notes after them.", "values": {"magnetic_order": "antiferromagnetic", "kind_of_order_is_decided_in_this_method": true, "net_moment_μB_per_formula_unit": 0.0, "site_moments_μB": {"Rh1": [0.52, -0.52], "Rh2": [0.6, -0.6, 0.0], "O": [0.09, -0.09, 0.0]}, "list_of_orders": [{"order": "the ground state's order (spins opposed in all of the Rh1–Rh2 pairs at 2.70 Å, half of the Rh1–Rh1 pairs at 5.21 Å and half at 6.00 Å)", "energy_meV_per_magnetic_atom": -34}, {"order": "spins opposed in all of the Rh1–Rh2 pairs at 2.70 Å, half of the Rh1–Rh1 pairs at 5.21 Å and all at 6.00 Å", "energy_meV_per_magnetic_atom": -33}, {"order": "spins opposed in all of the Rh1–Rh2 pairs at 2.70 Å, half of the Rh1–Rh1 pairs at 5.21 Å and none at 6.00 Å", "energy_meV_per_magnetic_atom": -33}, {"order": "parallel spins (0.4 μB on only half of the Rh)", "energy_meV_per_magnetic_atom": 0}]}, "structure": {"cell": {"a": 6.342, "b": 10.173, "c": 10.48}, "sites": [["Rb", "4c", 0, 0.2734, 0.25], ["Rb", "8f", 0, 0.3586, 0.5817], ["Rh", "4a", 0, 0, 0], ["Rh", "4c", 0, 0.9306, 0.25], ["O", "16h", 0.2045, 0.095, 0.6073]], "relaxed_in": "r²SCAN", "starting_structure": "a guess, made by putting other elements into another crystal's structure, and relaxing or resizing it with learned potentials"}, "ground_state": {"method": "r²SCAN", "program": "dft", "energy_above_hull_meV_per_atom": 0}, "notes_on_the_results": {"notes": ["By their coarse meshes of k-points, the list's energies can be several meV off.", "Spins are opposed in all of the Rh1–Rh2 pairs at 2.71 Å.", "This is the lowest state found from 12 collinear starts. The list's distances and energies, per magnetic atom, are from rougher runs with fewer k-points, on the structure relaxed from parallel spins. With the two compared states relaxed and with the full k-points, this state lies 36 meV per magnetic atom below parallel spins. The list leaves out further states, from −0.3 up. In the list, the state at 0 is a metal. The atoms that count as magnetic here are 3/4 of the Rh.", "Without a U, the gap in r²SCAN of a compound with moments on an open d shell can be several times too narrow.", "The ground state leaves out spin–orbit coupling, which is strong on Rh, and can change or remove the moments, and with them the order and any gap."]}}